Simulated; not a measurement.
{"formula": "Tl2HgI8", "space_group": "C2/m", "property": "Bader charges", "method": {"name": "r²SCAN+rVV10, with Bader's analysis of the density", "program": "our DFT code", "known_error": "In our tests on over 100 crystals, our DFT code's and VASP's mean charges of an element differed by 0.01 e in the median, and by about 0.3 e at most, in perchlorates, where our DFT code's match a calculation with all the electrons."}, "notes": ["A Bader charge is not an oxidation state: in a salt it's usually smaller, and in an alloy it also counts how the atoms share the space.", "Our own script averages the atoms' charges, and gives any maximum of the density on a bond between two like atoms of a non-metal or metalloid to those atoms.", "The values leave out spin–orbit coupling.", "The remaining notes are on the crystal's structure and ground state.", "With spin–orbit coupling a gap in r²SCAN+rVV10 is usually too narrow, so it needn't be nearer the real one than the gap without."], "caution": "The crystal's structure or ground state is in some doubt; see the notes after the results.", "structure": {"cell": {"a": 15.171, "b": 8.483, "c": 7.143, "beta": 90.09}, "sites": [["Hg", "2a", 0, 0, 0], ["Tl", "4i", 0.1789, 0, 0.5942], ["I", "4i", 0.1853, 0, 0.2047], ["I", "4i", 0.3484, 0, 0.7342], ["I", "8j", 0.0744, 0.2479, 0.7504]], "relaxed_in": "r²SCAN+rVV10", "starting_structure": "a guess, made by putting other elements into a known structure and scaling its cell"}, "values": {"mean_charges_e": {"Tl": 0.77, "Hg": 0.53, "I": -0.26}, "mean_basin_volumes_Å3": {"Hg": 23.3, "Tl": 26.7, "I": 47.8}}, "ground_state": {"method": "r²SCAN+rVV10", "program": "our DFT code", "energy_above_hull_meV_per_atom": 87, "magnetic_order": "none"}, "notes_on_the_results": {"notes": ["The remaining notes are on the crystal's structure and ground state.", "The crystal's relaxation moved far from the starting structure.", "At its size, the gap in r²SCAN+rVV10 is typically 20 to 40% too narrow, by our tests, and can be under half the real one."]}, "run_times": {"this_property": ["Our DFT code, r²SCAN+rVV10 single point with Bader charges (11 atoms, 90 k-points): 54 s on 16 vCPUs (Intel Xeon)."]}}